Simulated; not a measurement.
{"property": "ideal biaxial strength", "host": "Al3Sc", "host_structure": "L1₂", "load": "biaxial tension in (1 0 0)", "series": ["Ideal strengths of L1₂ Al3Sc", "The ideal strength of L1₂ crystals in biaxial tension in (1 0 0)"], "definition": "The crystal is stretched equally along x and y, in (1 0 0), as in a strained film. It is free along the normal, and its atoms relax. The stress is the mean of xx and yy. The x axis is along [0 1 0]. The ideal strength is the first peak of the true stress against the engineering strain, along a path that keeps the cell's periodicity and the symmetry that the load leaves. It is an upper bound for a crystal with no defects, and real ones usually fail far below it.", "method": "r²SCAN, PBEsol and RPBE each relaxed the crystal and followed its own path, in VASP 6.6.1 (a patched build), in a cell of 4 atoms with 2,662 k-points and Methfessel–Paxton smearing of 0.2 eV. All values are from plane waves to 600 eV and the PAW datasets Al and Sc_sv_GW. Stresses were corrected for the basis's Pulay stress. An optimiser of ours relaxed whatever the load's symmetry leaves free, until what was left should change the stress by about 1% or 0.02 GPa, though a point, even the peak, can be some 6% high where the crystal is about to give way. The highest point was then nudged, within that symmetry, and relaxed again more tightly. A fall of under 2% or 0.12 GPa isn't counted as a peak. The peak is the highest calculated point, so its strain can be off by half a step, and its stress can be about 2% low. The runs had no spin, and at the highest stress a start from parallel moments found no lower state. r²SCAN's path was tested near its highest stress, and further back if it was unstable there. The test took the phonons by finite displacements (Phonopy), at the 8 wavevectors of a supercell of 32 atoms with 108 k-points, and long waves in every direction from the elastic constants under that stress. It misses instabilities at other wavevectors, and any that has healed by that strain. Wavevectors are in the conventional cell's reciprocal vectors. There is no spin–orbit coupling, zero-point motion or temperature.", "known_errors": "Values of this sort haven't been checked against measurements. In a sample of cases, a finer k-mesh with less smearing moved most peaks by under 1%, but several metals' by up to 7%. Where a curve pauses, the mesh can also decide whether that pause counts as the first peak, and so change the value severalfold. Single points in a second code, our DFT code, on the same structures gave most peak stresses within 2%, and all over 1 GPa within 6%. A metal's first slope is less certain than its peak. ", "peak_stress_GPa": {"r2SCAN": 12.4, "PBEsol": 11.4, "RPBE": 10.2}, "agreement": "The methods span 2.2 GPa, or 19% of their mean size.", "strain_at_the_peak_percent": {"r2SCAN": 10.0, "PBEsol": 9.6, "RPBE": 10.0}, "how_the_path_ends": {"r2SCAN, PBEsol and RPBE": "The stress passes through a smooth peak."}, "earlier_instability": "In r²SCAN the path becomes unstable at very roughly 8.4% strain and 11.8 GPa, which is 95% of its highest stress, by a long elastic wave that runs along about (1, 0, 0) in x, y and z and moves the atoms along (0, 1, 0). The tests place it only between 11.6 and 12.4 GPa. Beyond that the crystal would leave this path. It may fail there, or turn into a less symmetric form that carries more, which wasn't followed.", "peak_stress_over_modulus_under_this_load_r2SCAN": 0.054, "unstrained_crystal": {"space_group": "Pm-3m (221)", "conventional_cell_to_which_the_indices_refer": {"r2SCAN": {"a_ang": 4.083}, "PBEsol": {"a_ang": 4.073}, "RPBE": {"a_ang": 4.136}}, "modulus_under_this_load_from_the_elastic_constants_r2SCAN_GPa": 230, "the_same_from_a_parabola_through_the_path's_first_three_points_r2SCAN_GPa": 231, "structure_r2SCAN": {"cell_ang": [[0.0, 0.0, 4.083], [4.083, 0.0, 0.0], [0.0, 4.083, 0.0]], "atoms_ang": ["Al 2.041 2.041 0.000", "Al 0.000 2.041 2.041", "Al 2.041 0.000 2.041", "Sc 0.000 0.000 0.000"]}}, "path_r2SCAN": {"columns": ["strain_percent", "stress_GPa", "energy_meV_per_atom", "volume_change_percent", "strain_along_z_percent", "the_Al–Sc_bond_that_stretches_most_ang"], "rows": ["0.0 | 0.0 | 0.0 | 0.0 | 0.0 | 2.887", "0.8 | 1.77 | 1.5 | 1.3 | -0.3 | 2.91", "2.0 | 4.15 | 9.2 | 3.2 | -0.8 | 2.945", "4.0 | 7.43 | 34.5 | 6.4 | -1.7 | 3.002", "6.0 | 9.88 | 72.6 | 9.3 | -2.7 | 3.06", "8.0 | 11.6 | 120.1 | 12.0 | -3.9 | 3.118", "10.0 | 12.4 | 173.4 | 14.1 | -5.7 | 3.176", "10.5 | 12.3 | 187.0 | 14.4 | -6.3 | 3.19", "11.0 | 9.81 | 199.4 | 11.8 | -9.3 | 3.205", "12.0 | 8.08 | 217.9 | 10.4 | -12.0 | 3.233"]}, "tests_of_stability_r2SCAN": {"columns": ["strain_percent", "lowest_phonon", "stiffness_of_the_softest_long_wave_GPa"], "rows": ["6.0 | 3.03 THz at q = (0.5, 0.5, 0.5) | 32.6", "8.0 | 2.18 THz at q = (0.5, 0.5, 0.5) | 5.4", "10.0 | 0.76 THz at q = (0.5, 0.5, 0.5) | -22.6"]}, "path_PBEsol_strain_percent_and_stress_GPa": "0.0 -0.02; 0.8 1.68; 2.0 3.95; 4.0 7.03; 6.0 9.3; 8.0 10.9; 9.0 11.3; 9.6 11.4; 10.0 11.4; 10.2 11.3; 10.5 10.8; 11.0 9.12; 12.0 7.62", "path_RPBE_strain_percent_and_stress_GPa": "0.0 0.0; 0.8 1.53; 2.0 3.58; 4.0 6.34; 6.0 8.36; 8.0 9.65; 9.4 10.1; 10.0 10.2; 10.2 10.1; 10.5 9.75; 11.0 8.2; 12.0 6.82", "at_the_highest_stress_r2SCAN": {"space_group": "P4/mmm (123)", "stresses_xx_yy_zz_yz_xz_xy_GPa_tension_positive": [12.4, 12.4, -0.01, 0.0, 0.0, 0.0], "bonds_in_the_cell_with_their_lengths_unstrained_and_here_ang": ["4 Al–Sc: 2.89 to 3.18", "4 Al–Al: 2.89 to 3.18", "8 Al–Al: 2.89 to 2.96", "8 Al–Sc: 2.89 to 2.96"], "structure": {"cell_ang": [[0.0, 0.0, 3.851], [4.491, 0.0, 0.0], [0.0, 4.491, 0.0]], "atoms_ang": ["Al 2.246 2.246 0.000", "Al 0.000 2.246 1.925", "Al 2.246 0.000 1.925", "Sc 0.000 0.000 0.000"]}}, "run_times": ["r²SCAN relaxation of the crystal, in VASP (4 atoms): 341 s on 16 vCPUs (AMD EPYC).", "r²SCAN relaxations along the path, in VASP (4 atoms): 1,184 s on 16 vCPUs (Intel Xeon).", "r²SCAN single point at the peak, and a trial of moments, in VASP (4 atoms): 184 s on 16 vCPUs (AMD EPYC).", "r²SCAN phonons and stiffness of the unstrained crystal, in VASP (32 atoms): 1,133 s on 32 vCPUs (AMD EPYC).", "r²SCAN phonons and stiffness of the strained crystal, in VASP, 3 runs (32 atoms): 1,982 to 2,363 s each on 32 vCPUs (AMD EPYC).", "PBEsol relaxation of the crystal, in VASP (4 atoms): 27 s on 16 vCPUs (AMD EPYC).", "PBEsol relaxations along the path, in VASP (4 atoms): 448 s on 16 vCPUs (AMD EPYC).", "RPBE relaxation of the crystal, in VASP (4 atoms): 42 s on 16 vCPUs (Intel Xeon).", "RPBE relaxations along the path, in VASP (4 atoms): 468 s on 16 vCPUs (AMD EPYC)."]}